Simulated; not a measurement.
{"formula": "FrReBr6", "space_group": "C2/c", "property": "orbital make-up of the electronic states", "method": {"name": "r²SCAN+rVV10, with Löwdin's projections of the states", "program": "our DFT code", "known_error": "In our tests on 61 crystals, our DFT code and VASP agreed within 0.05 eV on a centre and 1 point on a share nine times in ten, but another choice of orbitals often changes a share by 10 to 60% of itself, and typically moves a centre by 0.1 eV, or by 0.3 for an early metal's d and 0.7 for a metal's p."}, "notes": ["Our DFT code projects the states on free atoms' orbitals, made orthogonal by Löwdin's method, and our own script averages over energy, so counts and shares are approximate.", "A shell's centre is the mean energy of the middle 80% of its filled states, over all its element's atoms, and its marks are the means around their 10% and 90% points. Its count includes its share of the bonds, so a formally empty shell has one too.", "Energies are from the Fermi level, and states are counted down to −12 eV, or −17 for Br 4p. A shell may have gaps between its marks, so its centre is a mean and needn't be a level. Weight in a distant band can pull a mark far out, and the centre too.", "Densities of states are of both spins, and are converged to about 5%, except beside narrow peaks and in dips. Those at the Fermi level are averaged over about 0.1 eV, so beside a steep edge they take in its tail.", "The empty d shell of Fr isn't projected on, though those of Ca, Sr and Ba are. So the other atoms' figures take in part of that weight, and can read up to about a fifth higher than they would beside one of those three.", "The rest of the states lies in shells that aren't named, such as most elements' outer s, or in no orbital, as between the atoms. Most metals' empty p shells aren't projected on, so their neighbours' counts and shares take in part of that weight.", "These states are calculated without spin–orbit coupling, which would split Br 4p and Re 5d.", "The remaining notes are on the crystal's structure and ground state.", "Nearly all the compounds of Fr from which the hull is built are copies of like elements' compounds, so a missing competing phase is likelier than usual.", "Without a U, r²SCAN+rVV10 can turn an insulating oxide or halide with moments into a metal.", "The magnetic orders were compared without spin–orbit coupling, which is strong on Re, and can change which is lowest.", "r²SCAN+rVV10 can give a metal moments that are too large, or that the real one lacks, and can choose the wrong order."], "values": {"filled_shells": {"Re 5d": {"electrons_per_atom": 5.1, "centre_eV": -3.33, "lower_mark_eV": -4.5, "upper_mark_eV": -0.2}, "Br 4p": {"electrons_per_atom": 5.3, "centre_eV": -2.22, "lower_mark_eV": -4.4, "upper_mark_eV": -0.8}}, "states_at_the_fermi_level_per_eV_per_atom": 0.55, "mean_states_per_eV_per_atom_in_ranges_from_the_fermi_level": {"−1.5 to 0 eV": 1.12, "−0.3 to 0 eV": 0.62, "0 to 0.3 eV": 0.39, "0 to 1.5 eV": 0.26}, "shares_at_the_fermi_level_percent": {"Br 4p": 55, "Re 5d": 43, "the rest": 2}, "states_at_the_fermi_level_per_eV_per_atom_of_its_element": {"Re 5d": 1.88, "Br 4p": 0.4}}, "structure": {"cell": {"a": 12.437, "b": 6.487, "c": 12.871, "beta": 101.55}, "sites": [["Fr", "4e", 0, 0.1013, 0.25], ["Re", "4c", 0.25, 0.25, 0], ["Br", "8f", 0.0755, 0.3939, 0.898], ["Br", "8f", 0.1518, 0.0648, 0.5379], ["Br", "8f", 0.2127, 0.4186, 0.1629]], "relaxed_in": "r²SCAN+rVV10", "starting_structure": "a guess, made by putting other elements into another crystal's structure, with its cell estimated from like compounds, by learned potentials and a fit to DFT's volumes"}, "ground_state": {"method": "r²SCAN+rVV10", "program": "our DFT code", "energy_above_hull_meV_per_atom": 13, "magnetic_order": "ferromagnetic"}, "notes_on_the_results": {"notes": ["Within 1.5 eV of the Fermi level the density of states, per eV and atom and averaged over about 0.1 eV, is highest (2.00) at −0.95 eV. It stays above half of that from −2.03 to −0.68 eV, which reaches beyond those 1.5 eV. Unaveraged, it is under 0.002, as in a gap or a very light band, from about +0.38 to +1.03 eV."]}, "run_times": {"this_property": ["Our DFT code, r²SCAN+rVV10 single point with density of states (16 atoms, 108 k-points, 864-point k-mesh for the density of states, spin-polarised): 4.5 min on 16 vCPUs (Intel Xeon)."]}}